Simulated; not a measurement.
{"reaction": "HfI4 + SiHCl3 → Hf(SiCl3)I3 + HI", "what": "Silylation in the gas: the SiCl3 of SiHCl3 takes the place of I on Hf, and that leaves with its H.", "about": "One reaction of two uncharged molecules in the gas. The first is a precursor for atomic layer or chemical vapour deposition, a fragment of one or the product of its earlier exchanges, and the other a co-reactant, etchant, by-product or radical that it may meet. Such reactions run where doses overlap, and are only analogues of those on a surface. The reaction was listed by rule, so the same pair may react faster in another way, and its molecules may never have been made. Each is taken as a monomer, though some, such as BH3 and many of Al's, dimerise. Formulas show which atoms are joined, and no multiple bonds.", "method": {"program": "PySCF 2.15.1, in Gaussian basis sets with density fitting. Elements beyond Kr have scalar-relativistic core potentials, and lighter ones no relativity.", "search": "The learned potential OrbMol-v2 searched each molecule's shapes, conformers and spins. It sought the path from random guesses with the bonds half made, and by drawing the free molecules together, and followed each saddle down on both sides. Isomers of one complex are taken to interconvert freely.", "structures": "The lowest few forms of each molecule and the lowest path's saddles were relaxed in ωB97X-D3(BJ), in def2-TZVP with def2-SVP on C and H. So were that path's intermediates, and the reactants' complex and the deepest one where the potential binds them by over 34 kJ/mol, in one whole spin. That functional also gave the harmonic vibrations (by finite differences), the dipoles, the Mayer bond orders and the Hirshfeld charges, whose free atoms are spherical, spin-restricted Hartree–Fock ones.", "energies": "Single points on those structures in def2-TZVPD, with no counterpoise correction. ωB97M-V is the main method, and each molecule has the spin that is lowest in it. Open shells are unrestricted, and so is a singlet saddle, pair's complex or molecule with a partly filled d shell, where ωB97X-D3(BJ) finds that lower. Those states were tested for stability only in that functional, from which the others start. The d⁰ molecules of Cr, Ru and Os were tested too, unless a doubt says otherwise, but are taken as open shells only where all four functionals prefer that by 8 kJ/mol or more, since exact exchange favours it. Other singlet molecules are restricted and untested. r²SCAN has no exact exchange, and usually puts barriers too low. Spin–orbit coupling is left out, but for the levels of free O, OH and halogen atoms, which are from separate first-order PBE0 runs in our DFT code.", "CCSD(T)": "On restricted Hartree–Fock orbitals with a frozen core, in def2-TZVPP, plus MP2's change on going to def2-QZVPP. It isn't extrapolated to a complete basis. Transition metals' outer s and p shells, and the d shells of Ga to Br and In to I, are correlated in these valence bases with no counterpoise correction, which overbinds their saddles and complexes (by up to 26 kJ/mol, or 39%, in a few tests in MP2).", "thermal_terms": "Ideal gases at 1 bar, of rigid rotors with unscaled harmonic vibrations, each in one conformer. The entropy of modes under about 100 cm⁻¹ is damped by Grimme's formula. All the methods share these terms.", "rates": "Transition-state theory from the free reactants over each saddle, with Eckart's tunnelling. That is in series with their meeting, as hard spheres 5 Å across, and with the products' parting, by detailed balance with such a meeting (or for a single product, with its falling apart at kT/h). They're forward rates, in the limit of high pressure, with any complex in a steady state. An error of 10 kJ/mol changes one eightfold at 300 °C. The shared entropies' error can be tenfold too, and isn't in the spread."}, "known_errors": ["Against measurements on small molecules, ωB97M-V missed three of our five marks. Its reaction enthalpies are off by 7 kJ/mol on average (8%) in 27 cases with no transition metal, which passed, and by 20 (24%) in 14 with one, which missed. Its 16 rates of abstraction are off threefold on average, which passed. Its 12 other rates are off twentyfold, and their changes between like cases by 106%, which missed. The worst are its only two of transition metals: Ti(NMe2)4 with NH3 is ten million times too slow, for no known reason, and Fe(CO)4 with H2, which changes spin, 20,000 times too fast. Its 20 activation energies are off by 7 kJ/mol (42%), which missed. In that order CCSD(T), which lacks that Ti case, is off by 6%, 16%, elevenfold, eightfold and 21%. Four more cases have no calculated rate. Nearly all the rates are of silanes and germanes, and none is of Mo, W, Ru, Rh or Ir, nor of an exchange between centres, a silylation, an addition to an oxo or a transfer of O.", "In 47 random cases with a rate, most of them small, a separate search from other random starts gave one over ten times higher in 1 (2%), by 300,000 times, and over ten times lower in 2.", "DFT refines only the potential's lowest saddle for a stage, unless that fails. "], "molecules": {"HfI4": {"spin": "singlet", "reacting_bonds": ["Hf–I 2.64 Å, order 1.26"], "charges_e": ["Hf +0.39"], "dipole_D": 0.0, "symmetry_number": 12}, "SiHCl3": {"spin": "singlet", "reacting_bonds": ["H–Si 1.47 Å, order 0.94"], "dipole_D": 0.83, "symmetry_number": 3}, "Hf(SiCl3)I3": {"spin": "singlet", "reacting_bonds": ["Hf–Si 2.63 Å, order 0.79"], "charges_e": ["Hf +0.35"], "dipole_D": 0.79, "symmetry_number": 1}, "HI": {"spin": "singlet", "reacting_bonds": ["H–I 1.61 Å, order 0.99"], "dipole_D": 0.51, "symmetry_number": 1}}, "reaction_enthalpy_at_298_K_kJ_mol": {"ωB97M-V": 173.2, "PW6B95-D3(BJ)": 169.1, "PBE0-D3(BJ)": 169.0, "r²SCAN-D4": 178.4, "CCSD(T)": 181.1, "range": "12.1 kJ/mol, 7% of their mean size", "signs": "agree"}, "of_which_zero_point_kJ_mol": -9.5, "reaction_entropy_at_298_K_J_mol_K": 2.7, "ωB97M-V_reaction_free_energy_at_1_bar_kJ_mol": {"100 °C": 172.8, "200 °C": 173.2, "300 °C": 173.6, "400 °C": 174.0}, "paths": [{"whole_spin": "singlet", "tries": 192, "path": "The lowest found. A lower one may exist.", "stages": [{"saddle_between": "the reactants' complex and the products' complex, by descents in DFT", "imaginary_mode_cm-1": "245i", "enthalpy_over_the_free_reactants_at_298_K_kJ_mol": {"ωB97M-V": 181.4, "PW6B95-D3(BJ)": 158.5, "PBE0-D3(BJ)": 162.1, "r²SCAN-D4": 179.1, "range": "22.9 kJ/mol, 13% of their mean size", "signs": "agree"}, "of_which_zero_point_kJ_mol": -7.2, "entropy_at_298_K_J_mol_K": -162.7, "parting": ["Hf–I 2.98 Å, order 0.49", "H–Si 2.14 Å, order 0.12"], "forming": ["Hf–Si 2.74 Å, order 0.61", "H–I 1.70 Å, order 0.70"], "other_bonds_between_the_two": ["Hf–Cl 2.71 Å, order 0.41"], "charge_on_the_first_reactants_atoms_e": 0.01, "structure_Å": "Hf 0.00 0.00 0.00; I 0.07 1.46 2.22; I 2.60 -0.02 -0.51; I -2.91 0.63 -0.11; I -0.57 -2.55 0.56; Cl -1.70 2.58 -3.13; Si -0.13 1.64 -2.20; H -1.60 1.57 -0.65; Cl -0.43 -0.46 -2.64; Cl 1.50 2.27 -3.23"}], "lowest_complexes_found": [{"what": "the products' complex", "enthalpy_over_the_free_reactants_at_298_K_kJ_mol": {"ωB97M-V": 146.4, "PW6B95-D3(BJ)": 133.7, "PBE0-D3(BJ)": 141.2, "r²SCAN-D4": 163.7, "range": "30.0 kJ/mol, 21% of their mean size", "signs": "agree"}, "entropy_at_298_K_J_mol_K": -146.7, "parting": ["Hf–I 3.04 Å, order 0.42", "H–Si 4.83 Å, order 0.00"], "forming": ["Hf–Si 2.66 Å, order 0.76", "H–I 1.61 Å, order 0.95"], "other_bonds_between_the_two": ["Hf–Cl 2.72 Å, order 0.41"], "charge_on_the_first_reactants_atoms_e": 0.03}]}], "rates": {"°C": [100, 200, 300, 400], "log10_rate_constant_cm3_per_molecule_and_s": {"ωB97M-V": [-40.4, -35.0, -31.4, -28.8], "PW6B95-D3(BJ)": [-37.2, -32.4, -29.3, -27.1], "PBE0-D3(BJ)": [-37.7, -32.8, -29.6, -27.3], "r²SCAN-D4": [-40.1, -34.7, -31.2, -28.7], "range": [3.2, 2.6, 2.1, 1.7]}, "ωB97M-V_log10_chance_per_collision": [-30.7, -25.3, -21.8, -19.3], "ωB97M-V_limited_at_300_°C_by": "a saddle", "ωB97M-V_tunnelling_factor_at_the_highest_saddle": [1.0, 1.0, 1.0, 1.0]}, "notes_on_the_results": {"doubts": ["In the product an atom bridges the metal and a Si (Si–Cl 2.20 Å, order 0.83), which its formula doesn't show."]}, "run_times": ["search over shapes, conformers and spins, with the learned potential OrbMol-v2, 4 runs (2 to 8 atoms): 7 to 24 s each on 4 vCPUs (AMD EPYC, Intel Xeon).", "ωB97X-D3(BJ) relaxations and vibrations, and single points in four functionals, in PySCF, 2 runs (5 atoms): 83 to 308 s each on 8 vCPUs (AMD EPYC, Intel Xeon).", "ωB97X-D3(BJ) relaxations and vibrations, and single points in four functionals, in PySCF (8 atoms): 1,216 s on 16 vCPUs (Intel Xeon).", "ωB97X-D3(BJ) relaxations and vibrations, and single points in four functionals, in PySCF (2 atoms): 11 s on 4 vCPUs (AMD EPYC).", "search for a reaction's path, with the learned potential OrbMol-v2, 2 runs (10 atoms): 245 to 290 s each on 16 vCPUs (AMD EPYC, Intel Xeon).", "ωB97X-D3(BJ) saddle search and vibrations, and single points in four functionals, in PySCF (10 atoms): 5,428 s on 16 vCPUs (AMD EPYC).", "ωB97X-D3(BJ) relaxation of a complex, its vibrations, and single points in four functionals, in PySCF (10 atoms): 2,514 s on 16 vCPUs (Intel Xeon).", "CCSD(T) in a triple-zeta basis, and MP2 in that and a quadruple-zeta one, in PySCF (5 atoms): 1,367 s on 16 vCPUs (AMD EPYC).", "CCSD(T) in a triple-zeta basis, and MP2 in that and a quadruple-zeta one, in PySCF, 2 runs (2 to 5 atoms): 5 to 143 s each on 4 vCPUs (AMD EPYC).", "CCSD(T) in a triple-zeta basis, and MP2 in that and a quadruple-zeta one, in PySCF (8 atoms): 3,551 s on 32 vCPUs (AMD EPYC)."]}